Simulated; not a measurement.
{"material": "R-3 Te₄O₉(0001) on F-43m InSb(111)A", "family": "junctions of semiconductors and insulators", "design": {"substrate": "InSb", "film": "Te4O9", "fit": 1}, "method": "One abrupt interface between two stoichiometric slabs in vacuum, at 0 K, with the film strained to the substrate. Indices are on the axes of each space group's standard setting. Each crystal was relaxed beforehand in r²SCAN+rVV10 in VASP. The learned potential PET-MAD ranked its faces and endings, and with D3 chose the arrangement, and but for magnetic metals and some other magnets set the film's thinning and inner displacements and each slab's far face, which DFT holds as they are. r²SCAN+rVV10 in our DFT code (PAW, 480 eV, dipole correction) relaxed up to 6 Å on each side of the interface, and the same atoms of each slab alone, for up to three pairs of endings. The values are those of the pair with the highest work of separation less the cost of its two cuts, which is the potential's less what the bare slabs gain in DFT. Band edges are those of the unstrained bulk crystals in HSE06, plus any spin–orbit shift, lined up by the atoms' potentials in each slab's middle, and followed to the interface along any field there. The spin–orbit shifts of InSb are HSE06's own, on that build. They're how far the whole zone's edges move, against the mean potential, when the coupling is turned on. The spin–orbit shifts of Te₄O₉ are from r²SCAN in VASP. A bare slab's levels follow its field only until a band edge reaches the Fermi level, but the dipole follows it all the way, as the joined cell's levels do.", "check_against_measurements": {"summary": "The valence offsets were compared with published measurements on 103 pairs, whatever face was measured, and the conduction offsets on 40, many of them derived from measured gaps. They were 0.91 and 0.93 eV off (root mean square). Half of the valence offsets were within 0.38 eV, but 19 missed by over 1 eV, and the worst by 3.9 eV. Sorted afterwards, those with a face that is said to be made neutral by a partly filled plane, or with a warning of a field, did no better than predicting no change, and those with a gap of over 6 eV were about 1.2 eV off. The work and the dipole are unchecked. About a fifth of the library was added after this comparison: most of its magnets, ordered alloys and semimetals, every crystal of over 24 atoms, and those with Pr, Nd or a noble gas.", "properties": {"valence offset": {"bar": "missed, with a mean error in a change of 0.92 eV, against a bar of 0.35 and 1.76 for predicting no change", "least_change_taken_as_resolved": "0.95 eV"}, "conduction offset": {"bar": "missed, with a mean error in a change of 0.70 eV, against a bar of 0.35 and 1.42 for predicting no change", "least_change_taken_as_resolved": "0.95 eV"}}}, "known_limit": "Our DFT code often warns that a k-mesh, which is shifted off Γ, lacks the crystal's symmetry. For 107 bulk crystals with that warning, the HSE06 gaps were within 0.1 eV of VASP's. Its effect on the slabs is untested.", "warnings": ["Only those faces of Te₄O₉ that have small cells were tried, so it may have one of lower energy.", "Nothing tests how far the two crystals would react in time, or whether this interface could be grown. Other faces, endings or oxygen contents can give very different values."], "caution": "Some of these results are doubtful; see the notes after them.", "substrate": {"formula": "InSb", "space_group": "F-43m", "lattice_lengths_A": [6.528, 6.528, 6.528], "face": "(111)A", "cells_in_the_ending": 4, "outer_planes_before_relaxing": "Sb, In₄ at 2.8 Å", "on_the_relaxed_bare_face": "each element's outermost atom lies at a depth of 0.0 Å for Sb and 2.0 Å for In", "hse06_gap_eV": 0.06, "r2scan_rvv10_gap_without_spin_orbit_coupling_eV": 0.09, "spin_orbit_coupling_included": true, "bare_ionisation_energy_eV": null, "bare_electron_affinity_eV": null}, "film": {"formula": "Te4O9", "space_group": "R-3", "lattice_lengths_A": [9.298, 9.298, 14.438], "face": "(0001)", "cells_in_the_ending": 1, "outer_planes_before_relaxing": "Te₃O₃, O₆ at 0.5 Å, Te at 1.1 Å, Te at 1.6 Å", "on_the_relaxed_bare_face": "each element's outermost atom lies at a depth of 0.0 Å for O and 0.2 Å for Te", "note": "The lattice lengths are the unstrained crystal's, and the bare levels the strained film's.", "hse06_gap_eV": 3.62, "r2scan_rvv10_gap_without_spin_orbit_coupling_eV": 2.86, "spin_orbit_coupling_included": true, "bare_ionisation_energy_eV": 7.38, "bare_electron_affinity_eV": 3.76}, "fit": "1 cell of Te₄O₉(0001) on 4 of InSb(111)A, with [1-210] along [10-1], in 73.8 Å² and 152 atoms; the film is strained by −0.7% and −0.7% in the plane and +0.1% along its normal", "values": {"valence_offset_eV": -3.12, "conduction_offset_eV": 0.44, "work_of_separation_J_per_m2": 0.73, "shortest_distance_across_A": 2.0, "interface_dipole_eV": -0.39, "alignment": "straddling (type I), with the lower conduction edge in InSb and the higher valence edge in InSb"}, "standard_errors": {}, "definitions": {"valence_offset_eV": "The film's valence edge less the substrate's.", "conduction_offset_eV": "The film's conduction edge less the substrate's.", "work_of_separation_J_per_m2": "The energy to part the interface into two relaxed slabs, with the film still strained.", "shortest_distance_across_A": "The shortest distance between an atom of the substrate and one of the film.", "interface_dipole_eV": "How far joining raises the film's levels against the substrate's, from where a common vacuum level puts them."}, "search": ["the learned potential PET-MAD, with D3's dispersion, relaxed 32 placings of 2 pairs of endings, and has a work of separation of 0.84 J/m² for this one", "InSb(111)A is made neutral by a partly filled outer plane, and ends, before relaxing and in 4 cells of its face, in Sb, In₄ at 2.8 Å", "Te₄O₉ ends, before relaxing and in one cell of its face, in Te₃O₃, O₆ at 0.5 Å, Te at 1.1 Å, Te at 1.6 Å"], "other_endings": ["in the same DFT with InSb ending in In₃, Sb₄ at 0.9 Å, which ranks 0.29 J/m² behind: valence offset −3.38 eV, conduction offset +0.18 eV, dipole −0.27 eV and work of separation 0.36 J/m², with O–In nearest across (its joined cell's furthest atom, of In, moved 0.81 Å; less sure, for a field in a slab, charge in r²SCAN's own bands and states deep in a bare slab's gap)"], "bonding": "shortest distance across 2.00 Å (O–Sb, the film's atom first); contacts within 1.17 times their covalent radii and 0.7 Å of both atoms' shortest: O–Sb 5.4 per nm² at 2.00–2.20 Å, O–In 2.7 per nm² at 2.30 Å", "structure": {"cell_A": [[9.231, 0.0, 0.0], [-4.616, 7.995, 0.0], [0.0, 0.0, 53.76]], "symbols": "Sb Sb Sb In In In In Sb Sb Sb Sb In In In In Sb Sb Sb Sb In In In In Sb Sb Sb Sb In In In In Sb Sb Sb Sb In In In In Sb Sb Sb Sb In In In In Sb O O O Te Te Te O O O O O O Te Te O O O O O O Te Te Te O O O O O O Te Te Te O O O O O O Te Te O O O O O O Te Te Te O O O O O O Te Te Te O O O O O O Te Te O O O O O O Te Te Te O O O O O O Te Te Te O O O O O O Te Te O O O O O O Te Te Te O O O", "substrate_atoms": 48, "positions_from_the_learned_potential_A": [[9.16, 0.04, 6.73], [6.93, 3.9, 6.73], [4.7, 0.04, 6.73], [2.32, 0.72, 8.02], [-0.51, 5.63, 8.02], [6.93, 1.33, 8.03], [5.15, 5.63, 8.02], [2.31, 1.35, 10.78], [0.01, 5.32, 10.78], [6.92, 1.33, 10.84], [4.6, 5.32, 10.78], [4.62, 2.66, 11.74], [2.31, 6.66, 11.74], [0.0, 2.66, 11.74], [-2.31, 6.66, 11.74], [4.62, 2.66, 14.56], [2.31, 6.66, 14.56], [0.0, 2.66, 14.56], [-2.31, 6.66, 14.56], [-2.31, 4.0, 15.5], [-4.62, 7.99, 15.5], [2.31, 4.0, 15.5], [0.0, 7.99, 15.5], [-2.31, 4.0, 18.33], [-4.62, 7.99, 18.33], [2.31, 4.0, 18.33], [0.0, 7.99, 18.33], [-0.0, 5.33, 19.27], [2.31, 1.33, 19.27], [4.62, 5.33, 19.27], [6.92, 1.33, 19.27], [-0.0, 5.33, 22.1], [2.31, 1.33, 22.1], [4.62, 5.33, 22.1], [6.92, 1.33, 22.1], [2.31, 6.67, 22.92], [4.62, 2.67, 23.06], [-2.31, 6.64, 23.13], [-0.02, 2.68, 23.03], [2.28, 6.77, 25.69], [5.0, 2.87, 25.91], [-2.17, 6.17, 25.99], [-0.08, 2.61, 25.92], [-4.35, 7.83, 26.49], [-1.07, 3.79, 28.45], [4.4, 0.15, 25.96], [2.4, 3.94, 26.0], [3.43, 5.19, 28.75], [2.35, 2.11, 47.03], [-0.11, 3.1, 47.03], [1.97, 4.74, 47.03], [2.75, 6.53, 46.77], [3.51, 0.54, 46.77], [7.18, 2.88, 46.77], [-2.24, 4.79, 46.64], [4.5, 5.74, 46.64], [-2.66, 7.41, 46.65], [5.12, 2.59, 46.24], [8.15, 0.46, 46.25], [0.17, 6.9, 46.25], [1.4, 3.32, 45.89], [-3.21, 5.98, 45.43], [2.37, 6.5, 44.9], [3.67, 0.89, 44.9], [7.4, 2.56, 44.9], [0.38, 4.47, 44.69], [2.91, 3.63, 44.69], [0.92, 1.86, 44.69], [4.59, 2.73, 44.41], [8.54, 0.85, 44.41], [0.32, 6.37, 44.42], [-4.11, 7.22, 44.29], [-1.69, 6.14, 44.29], [5.39, 4.59, 44.29], [2.31, 7.39, 42.12], [4.49, 0.5, 42.12], [6.65, 2.05, 42.13], [-1.8, 3.91, 41.98], [3.54, 5.79, 41.98], [2.49, 0.24, 41.98], [2.43, 2.14, 41.75], [-0.12, 3.01, 41.75], [1.92, 4.78, 41.76], [0.46, 0.04, 41.46], [-0.96, 5.77, 41.47], [4.72, 4.14, 41.46], [6.02, 0.65, 41.01], [1.41, 3.32, 40.58], [-2.27, 3.94, 40.13], [3.79, 6.19, 40.13], [-1.91, 7.81, 40.13], [5.0, 1.82, 39.83], [7.55, 0.95, 39.84], [0.9, 7.18, 39.83], [0.0, 0.05, 39.61], [-0.72, 6.17, 39.62], [4.94, 3.73, 39.61], [0.5, 4.56, 39.47], [2.94, 3.47, 39.47], [0.77, 1.91, 39.46], [-2.31, 4.73, 37.31], [4.49, 5.83, 37.3], [-2.58, 7.38, 37.31], [2.81, 1.25, 37.16], [-1.08, 3.13, 37.16], [2.49, 5.57, 37.16], [2.43, 7.47, 36.94], [4.49, 0.35, 36.93], [6.53, 2.12, 36.94], [0.46, 5.37, 36.64], [3.65, 3.11, 36.65], [0.11, 1.48, 36.64], [-3.21, 5.98, 36.19], [6.02, 0.65, 35.77], [2.34, 1.27, 35.31], [-0.83, 3.52, 35.32], [2.7, 5.15, 35.31], [5.0, 7.15, 35.02], [-1.68, 6.28, 35.02], [5.52, 4.51, 35.01], [0.0, 5.38, 34.79], [3.9, 3.5, 34.8], [0.32, 1.06, 34.79], [5.12, 1.9, 34.65], [7.56, 0.81, 34.65], [0.77, 7.24, 34.65], [2.26, 1.98, 32.5], [-0.24, 3.16, 32.55], [2.0, 4.6, 32.42], [2.76, 6.44, 32.24], [3.68, 0.59, 32.34], [7.05, 2.93, 32.31], [-2.27, 4.83, 32.09], [4.5, 5.67, 32.4], [-2.4, 7.36, 32.41], [4.93, 2.65, 31.68], [8.45, 0.27, 31.36], [0.34, 6.84, 31.51], [1.3, 3.17, 31.35], [-3.26, 6.18, 31.11], [2.64, 6.2, 30.31], [3.6, 0.78, 30.4], [7.21, 2.69, 30.38], [0.62, 4.86, 29.28], [3.01, 3.31, 29.71], [0.12, 1.84, 29.07], [4.75, 2.51, 29.79], [8.01, 0.62, 29.53], [0.09, 6.68, 29.63], [4.43, 7.15, 28.61], [-1.68, 6.0, 29.6], [5.19, 4.52, 29.54]], "relaxed_positions_A": [[9.16, 0.04, 6.73], [6.93, 3.9, 6.73], [4.7, 0.04, 6.73], [2.32, 0.72, 8.02], [-0.51, 5.63, 8.02], [6.93, 1.33, 8.03], [5.15, 5.63, 8.02], [2.31, 1.35, 10.78], [0.01, 5.32, 10.78], [6.92, 1.33, 10.84], [4.6, 5.32, 10.78], [4.62, 2.66, 11.74], [2.31, 6.66, 11.74], [0.0, 2.66, 11.74], [-2.31, 6.66, 11.74], [4.62, 2.66, 14.56], [2.31, 6.66, 14.56], [0.0, 2.66, 14.56], [-2.31, 6.66, 14.56], [-2.31, 4.0, 15.5], [-4.62, 7.99, 15.5], [2.31, 4.0, 15.5], [0.0, 7.99, 15.5], [-2.31, 4.0, 18.33], [-4.62, 7.99, 18.33], [2.31, 4.0, 18.33], [0.0, 7.99, 18.33], [0.0, 5.33, 19.27], [2.31, 1.33, 19.27], [4.62, 5.33, 19.27], [6.92, 1.33, 19.27], [0.0, 5.33, 22.1], [2.31, 1.33, 22.1], [4.62, 5.33, 22.1], [6.92, 1.33, 22.1], [2.3, 6.67, 22.95], [4.62, 2.67, 23.1], [-2.3, 6.66, 23.1], [0.0, 2.64, 23.09], [2.22, 6.59, 25.75], [4.87, 2.87, 25.99], [-2.24, 6.25, 25.96], [-0.42, 2.61, 25.94], [-4.49, 7.86, 26.52], [-1.6, 4.24, 28.45], [4.43, 0.12, 26.03], [2.15, 3.69, 26.01], [3.38, 5.43, 28.88], [2.31, 2.26, 47.21], [-0.15, 3.25, 47.21], [1.93, 4.88, 47.22], [2.71, 6.67, 46.95], [3.47, 0.69, 46.95], [7.13, 3.02, 46.95], [-2.28, 4.94, 46.83], [4.46, 5.88, 46.83], [-2.7, 7.56, 46.83], [5.08, 2.74, 46.43], [8.11, 0.6, 46.43], [0.13, 7.04, 46.43], [1.36, 3.46, 46.08], [-3.25, 6.13, 45.62], [2.33, 6.64, 45.08], [3.63, 1.04, 45.08], [7.35, 2.7, 45.08], [0.34, 4.61, 44.87], [2.87, 3.78, 44.88], [0.88, 2.0, 44.87], [4.54, 2.88, 44.6], [8.5, 1.0, 44.6], [0.28, 6.51, 44.6], [-4.15, 7.37, 44.48], [-1.73, 6.28, 44.48], [5.35, 4.73, 44.47], [2.26, 7.54, 42.31], [4.45, 0.65, 42.31], [6.61, 2.2, 42.31], [-1.84, 4.06, 42.16], [3.49, 5.94, 42.16], [2.45, 0.38, 42.17], [2.39, 2.29, 41.94], [-0.16, 3.16, 41.94], [1.87, 4.93, 41.94], [0.42, 0.18, 41.65], [-1.01, 5.92, 41.65], [4.68, 4.28, 41.64], [5.98, 0.79, 41.19], [1.37, 3.46, 40.77], [-2.31, 4.08, 40.32], [3.75, 6.33, 40.32], [-1.95, 7.96, 40.32], [4.96, 1.97, 40.02], [7.51, 1.09, 40.02], [0.86, 7.32, 40.01], [-0.04, 0.2, 39.8], [-0.76, 6.31, 39.8], [4.9, 3.87, 39.8], [0.46, 4.71, 39.65], [2.9, 3.61, 39.65], [0.73, 2.06, 39.65], [-2.35, 4.87, 37.49], [4.45, 5.98, 37.49], [-2.62, 7.53, 37.5], [2.77, 1.39, 37.35], [-1.12, 3.27, 37.35], [2.45, 5.71, 37.35], [2.39, 7.62, 37.12], [4.45, 0.49, 37.12], [6.49, 2.26, 37.13], [0.42, 5.51, 36.83], [3.61, 3.25, 36.83], [0.06, 1.62, 36.83], [-3.25, 6.12, 36.37], [5.98, 0.79, 35.95], [2.3, 1.42, 35.5], [-0.87, 3.67, 35.5], [2.66, 5.29, 35.5], [4.96, 7.3, 35.2], [-1.72, 6.42, 35.2], [5.47, 4.66, 35.2], [-0.04, 5.53, 34.98], [3.86, 3.64, 34.99], [0.28, 1.21, 34.98], [5.08, 2.04, 34.83], [7.51, 0.95, 34.83], [0.73, 7.39, 34.83], [2.15, 2.15, 32.54], [-0.27, 3.29, 32.78], [1.99, 4.77, 32.68], [2.71, 6.59, 32.4], [3.58, 0.77, 32.43], [7.01, 3.17, 32.51], [-2.25, 5.04, 32.05], [4.45, 5.84, 32.56], [-2.49, 7.55, 32.56], [4.92, 2.9, 31.85], [8.31, 0.31, 31.55], [0.2, 7.02, 31.64], [1.2, 3.43, 31.47], [-3.34, 6.4, 31.23], [2.5, 6.27, 30.47], [3.62, 1.03, 30.54], [7.26, 2.74, 30.69], [0.37, 5.09, 29.27], [2.96, 3.5, 29.85], [0.62, 1.75, 29.84], [4.7, 2.74, 29.97], [8.21, 0.95, 29.75], [0.05, 6.88, 29.72], [4.35, 7.33, 28.72], [-1.81, 6.5, 29.72], [5.12, 4.76, 29.72]], "largest_force_eV_per_A": 0.228}, "notes_on_the_results": {"warnings": ["InSb's bare levels, and so the dipole, are those of its partly filled plane, and may be far from a real surface's. So may the line-up, where the crystals hardly bond.", "Spin–orbit coupling may close or invert InSb's gap, so its edges may be out by a few tenths of an eV.", "The joined cell has rearranged, moving an atom of Sb in InSb by 1.9 Å and an atom of O in Te₄O₉ by 1.5 Å, and another search could end elsewhere.", "The crystals have begun to react or mix, and the values include that. These atoms have lost at least half of their shortest bonds to their own crystal, and are bonded to the other: 2 O of Te₄O₉ (from Te to Sb) and 1 O of Te₄O₉ (from Te to In).", "Alone, the slab of InSb has rearranged, moving an atom of Sb by 2.7 Å. Its bare levels are that slab's, and the work is measured against it.", "The comparison with measurements had no search of the whole zone, and took every spin–orbit shift from r²SCAN, so it doesn't test how the edges of InSb are found here."], "why_null": "Values of bare_ionisation_energy_eV and bare_electron_affinity_eV that aren't known to be sound are left out."}, "run_times": ["structure search with the learned potential PET-MAD and D3 (152 atoms): 605 s on 16 vCPUs (AMD EPYC).", "r²SCAN+rVV10 potentials and edges of a bulk crystal in our DFT code, 2 runs (2 to 26 atoms): 5 to 13 s each on 16 vCPUs (AMD EPYC).", "HSE06 band edges of a bulk crystal in our DFT code (2 atoms): 6 s on 16 vCPUs (AMD EPYC).", "HSE06 band edges of a bulk crystal in our DFT code (26 atoms): 14 s on 60 vCPUs (Intel Xeon).", "r²SCAN+rVV10 relaxation of a slab in our DFT code, 5 runs (48 to 152 atoms): 54 to 952 s each on 16 vCPUs (AMD EPYC, Intel Xeon).", "r²SCAN+rVV10 single point of a slab in our DFT code, 5 runs (48 to 152 atoms): 75 to 373 s each on 16 vCPUs (AMD EPYC, Intel Xeon).", "HSE06 band edges of InSb, at listed points and over the zone, in our DFT code (2 atoms): 8 s on 16 vCPUs (AMD EPYC).", "HSE06 band edges of InSb over the zone, without and with spin–orbit coupling, each started from r²SCAN, in our DFT code (2 atoms): 74 s on 16 vCPUs (Intel Xeon).", "HSE06 band edges of Te₄O₉, at listed points and over the zone, in our DFT code (26 atoms): 20 s on 16 vCPUs (AMD EPYC)."]}